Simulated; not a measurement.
{"series": "Adsorption of the compounds MH4 on Si(111), with one H on each top Si atom, beyond DFT", "what_changes": "the central atom M", "about": "These values are gathered from the members' own records, and the series may have further members that aren't given here. A pair of members is compared in the methods that have both. The methods disagree on it if two put it in opposite orders, each by more than any stated margin, and it's otherwise too close to tell if one is within that margin. Signs are counted likewise. A percentage is null where the mean size is within the margin. Agreement between methods doesn't show that they're right.", "quantities": [{"quantity": "adsorption energy, in eV", "methods_and_checks": ["Plane-wave PAW DFT, with one adsorbate in a periodic slab's cell. A learned potential proposed the poses, r²SCAN+rVV10 relaxed the best, and the other functionals took its lowest structure, which they relaxed again on metals and left as it was elsewhere, so another form may be lower in them. Each value is for the lowest structure found in which the adsorbate stays whole, counted from the clean slab and the free adsorbate, and is negative for binding. A member that reacted in every start, or in effect in its lowest structure, is missing. Reactions weren't searched for and no barrier was calculated, so a member with no remark on a lower product may be only metastable too. Members can also differ in their cell, as each one's coverage shows, and unlike surfaces in their slab's thickness and in how fully they're ended. The methods beyond DFT are single points on r²SCAN+rVV10's structures. The RPA takes the whole slab and PBEsol's orbitals, and rSE adds renormalised single excitations. A CCSD(T)-corrected value is RPA+rSE's on the slab, or failing that r²SCAN+rVV10's, plus CCSD(T)'s difference from it on a capped cluster."], "members": [{"member": "CH4", "note": "0.9 per nm²; no bond to the surface; in r²SCAN+rVV10 its class is unchecked against measurements; in CCSD(T) its class is unchecked against measurements", "CCSD(T)-corrected": -0.08, "RPA+rSE": -0.08, "RPA": -0.06, "r²SCAN+rVV10": -0.08, "rev-vdW-DF2": -0.09, "RPBE-D3": -0.1, "HSE06-D3": -0.12, "ωB97M-V": -0.11}, {"member": "SiH4", "note": "0.9 per nm²; no bond to the surface; in r²SCAN+rVV10 its class is unchecked against measurements; in CCSD(T) its class is unchecked against measurements", "CCSD(T)-corrected": -0.14, "RPA+rSE": -0.13, "RPA": -0.1, "r²SCAN+rVV10": -0.12, "rev-vdW-DF2": -0.14, "RPBE-D3": -0.14, "HSE06-D3": -0.21, "ωB97M-V": -0.17}], "agreement": {"margin": 0.05, "all methods": {"on_each_member's_sign": {"agree": 2, "disagree": 0}, "on_each_pair's_order": {"agree": 0, "disagree": 0, "too_close_to_tell": 1}}, "RPA+rSE against CCSD(T)-corrected": {"on_each_member's_sign": {"agree": 2, "disagree": 0}, "on_each_pair's_order": {"agree": 0, "disagree": 0, "too_close_to_tell": 1}, "mean_difference": 0.005, "mean_absolute_difference_as_percent_of_the_mean_size": 4.5, "mean_absolute_difference_in_changes_between_members_as_percent_of_their_mean_size": 16.7}, "RPA against CCSD(T)-corrected": {"on_each_member's_sign": {"agree": 2, "disagree": 0}, "on_each_pair's_order": {"agree": 0, "disagree": 0, "too_close_to_tell": 1}, "mean_difference": 0.03, "mean_absolute_difference_as_percent_of_the_mean_size": 27.3, "mean_absolute_difference_in_changes_between_members_as_percent_of_their_mean_size": 33.3}, "r²SCAN+rVV10 against CCSD(T)-corrected": {"on_each_member's_sign": {"agree": 2, "disagree": 0}, "on_each_pair's_order": {"agree": 0, "disagree": 0, "too_close_to_tell": 1}, "mean_difference": 0.01, "mean_absolute_difference_as_percent_of_the_mean_size": 9.1, "mean_absolute_difference_in_changes_between_members_as_percent_of_their_mean_size": 33.3}, "rev-vdW-DF2 against CCSD(T)-corrected": {"on_each_member's_sign": {"agree": 2, "disagree": 0}, "on_each_pair's_order": {"agree": 0, "disagree": 0, "too_close_to_tell": 1}, "mean_difference": -0.005, "mean_absolute_difference_as_percent_of_the_mean_size": 4.5, "mean_absolute_difference_in_changes_between_members_as_percent_of_their_mean_size": 16.7}, "RPBE-D3 against CCSD(T)-corrected": {"on_each_member's_sign": {"agree": 2, "disagree": 0}, "on_each_pair's_order": {"agree": 0, "disagree": 0, "too_close_to_tell": 1}, "mean_difference": -0.01, "mean_absolute_difference_as_percent_of_the_mean_size": 9.1, "mean_absolute_difference_in_changes_between_members_as_percent_of_their_mean_size": 33.3}, "HSE06-D3 against CCSD(T)-corrected": {"on_each_member's_sign": {"agree": 2, "disagree": 0}, "on_each_pair's_order": {"agree": 1, "disagree": 0}, "mean_difference": -0.055, "mean_absolute_difference_as_percent_of_the_mean_size": 50.0, "mean_absolute_difference_in_changes_between_members_as_percent_of_their_mean_size": 50.0}, "ωB97M-V against CCSD(T)-corrected": {"on_each_member's_sign": {"agree": 2, "disagree": 0}, "on_each_pair's_order": {"agree": 1, "disagree": 0}, "mean_difference": -0.03, "mean_absolute_difference_as_percent_of_the_mean_size": 27.3, "mean_absolute_difference_in_changes_between_members_as_percent_of_their_mean_size": 0.0}}}]}